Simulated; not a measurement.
{"formula": "Na4InSbO6", "space_group": "C2", "property": "Bader charges", "method": {"name": "r²SCAN, with Bader's analysis of the density", "program": "our DFT code", "known_error": "In our tests on over 100 crystals, our DFT code's and VASP's mean charges of an element differed by 0.01 e in the median, and by about 0.3 e at most, in perchlorates, where our DFT code's match a calculation with all the electrons."}, "notes": ["A Bader charge is not an oxidation state: in a salt it's usually smaller, and in an alloy it also counts how the atoms share the space.", "Our own script averages the atoms' charges, and gives any maximum of the density on a bond between two like atoms of a non-metal or metalloid to those atoms.", "The values leave out spin–orbit coupling.", "The remaining notes are on the crystal's structure and ground state.", "The gap in r²SCAN is typically 20 to 30% too narrow, by our tests."], "values": {"mean_charges_e": {"Na": 0.87, "In": 1.89, "Sb": 2.95, "O": -1.38}, "mean_basin_volumes_Å3": {"Na": 7.9, "In": 12.1, "Sb": 9.3, "O": 15.3}}, "structure": {"cell": {"a": 5.573, "b": 9.623, "c": 5.735, "beta": 109.36}, "sites": [["Na", "2a", 0, 0, 0], ["Na", "2a", 0, 0.318, 0], ["Na", "2a", 0, 0.6585, 0], ["Na", "2b", 0, 0.1592, 0.5], ["In", "2b", 0, 0.8264, 0.5], ["Sb", "2b", 0, 0.4918, 0.5], ["O", "4c", 0.205, 0.6475, 0.7132], ["O", "4c", 0.2263, 0.4816, 0.2902], ["O", "4c", 0.2379, 0.3484, 0.714]], "relaxed_in": "r²SCAN", "starting_structure": "a guess, made by putting other elements into another crystal's structure, and relaxing or resizing it with learned potentials"}, "ground_state": {"method": "r²SCAN", "program": "our DFT code", "energy_above_hull_meV_per_atom": 0, "magnetic_order": "none"}, "run_times": {"this_property": ["Our DFT code, r²SCAN single point with Bader charges (12 atoms, 256 k-points): 47 s on 4 vCPUs (Intel Xeon)."]}}